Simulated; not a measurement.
{"material": "I4₁/amd ZrSiO₄(110) on Cmc2₁ Al₄CO₄(010)", "family": "junctions of semiconductors and insulators", "design": {"substrate": "Al4CO4", "film": "ZrSiO4", "fit": 1}, "method": "One abrupt interface between two stoichiometric slabs in vacuum, at 0 K, with the film strained to the substrate. Indices are on the axes of each space group's standard setting. Each crystal was relaxed beforehand in r²SCAN+rVV10 in VASP. The learned potential PET-MAD ranked its faces and endings, and with D3 chose the arrangement, and but for magnetic metals and some other magnets set the film's thinning and inner displacements and each slab's far face, which DFT holds as they are. r²SCAN+rVV10 in our DFT code (PAW, 480 eV, dipole correction) relaxed up to 6 Å on each side of the interface, and the same atoms of each slab alone, for up to three pairs of endings. The values are those of the pair with the highest work of separation less the cost of its two cuts, which is the potential's less what the bare slabs gain in DFT. Band edges are those of the unstrained bulk crystals in HSE06, plus any spin–orbit shift from r²SCAN in VASP, lined up by the atoms' potentials in each slab's middle, and followed to the interface along any field there.", "check_against_measurements": {"summary": "The valence offsets were compared with published measurements on 103 pairs, whatever face was measured, and the conduction offsets on 40, many of them derived from measured gaps. They were 0.91 and 0.93 eV off (root mean square). Half of the valence offsets were within 0.38 eV, but 19 missed by over 1 eV, and the worst by 3.9 eV. Sorted afterwards, those with a face that is said to be made neutral by a partly filled plane, or with a warning of a field, did no better than predicting no change, and those with a gap of over 6 eV were about 1.2 eV off. The work and the dipole are unchecked. About a fifth of the library was added after this comparison: most of its magnets, ordered alloys and semimetals, every crystal of over 24 atoms, and those with Pr, Nd or a noble gas.", "properties": {"valence offset": {"bar": "missed, with a mean error in a change of 0.92 eV, against a bar of 0.35 and 1.76 for predicting no change", "least_change_taken_as_resolved": "0.95 eV"}, "conduction offset": {"bar": "missed, with a mean error in a change of 0.70 eV, against a bar of 0.35 and 1.42 for predicting no change", "least_change_taken_as_resolved": "0.95 eV"}}}, "warnings": ["Nothing tests how far the two crystals would react in time, or whether this interface could be grown. Other faces, endings or oxygen contents can give very different values."], "substrate": {"formula": "Al4CO4", "space_group": "Cmc2_1", "lattice_lengths_A": [5.732, 8.5, 9.073], "face": "(010)", "cells_in_the_ending": 1, "outer_planes_before_relaxing": "O, Al₂C at 1.1 Å, Al at 1.7 Å, AlO₃ at 2.1 Å", "on_the_relaxed_bare_face": "each element's outermost atom lies at a depth of 0.0 Å for O, 0.5 Å for C and 0.8 Å for Al", "hse06_gap_eV": 5.21, "r2scan_rvv10_gap_without_spin_orbit_coupling_eV": 4.27, "spin_orbit_coupling_included": false, "bare_ionisation_energy_eV": 8.25, "bare_electron_affinity_eV": 3.04}, "film": {"formula": "ZrSiO4", "space_group": "I4_1/amd", "lattice_lengths_A": [6.605, 6.605, 5.99], "face": "(110)", "cells_in_the_ending": 1, "outer_planes_before_relaxing": "O₂, ZrSi at 0.9 Å, O₂ at 1.7 Å, O₂ at 2.3 Å", "on_the_relaxed_bare_face": "each element's outermost atom lies at a depth of 0.0 Å for O, 0.8 Å for Si and 1.1 Å for Zr", "note": "The lattice lengths are the unstrained crystal's, and the bare levels the strained film's.", "hse06_gap_eV": 6.49, "r2scan_rvv10_gap_without_spin_orbit_coupling_eV": 5.27, "spin_orbit_coupling_included": true, "bare_ionisation_energy_eV": 9.36, "bare_electron_affinity_eV": 2.87}, "fit": "2 cells of ZrSiO₄(110) on 1 of Al₄CO₄(010), with [001] along [100], in 52.0 Å² and 186 atoms; the film is strained by −2.9% and −4.3% in the plane and +4.3% along its normal", "values": {"valence_offset_eV": -0.58, "conduction_offset_eV": 0.7, "work_of_separation_J_per_m2": 1.1, "shortest_distance_across_A": 1.86, "interface_dipole_eV": 0.52, "alignment": "straddling (type I), with the lower conduction edge in Al₄CO₄ and the higher valence edge in Al₄CO₄"}, "standard_errors": {}, "definitions": {"valence_offset_eV": "The film's valence edge less the substrate's.", "conduction_offset_eV": "The film's conduction edge less the substrate's.", "work_of_separation_J_per_m2": "The energy to part the interface into two relaxed slabs, with the film still strained.", "shortest_distance_across_A": "The shortest distance between an atom of the substrate and one of the film.", "interface_dipole_eV": "How far joining raises the film's levels against the substrate's, from where a common vacuum level puts them."}, "search": ["the learned potential PET-MAD, with D3's dispersion, relaxed 32 placings, and has a work of separation of 1.22 J/m² for this one", "Al₄CO₄ ends, before relaxing and in one cell of its face, in O, Al₂C at 1.1 Å, Al at 1.7 Å, AlO₃ at 2.1 Å", "ZrSiO₄ ends, before relaxing and in one cell of its face, in O₂, ZrSi at 0.9 Å, O₂ at 1.7 Å, O₂ at 2.3 Å"], "other_endings": [], "bonding": "shortest distance across 1.86 Å (O–Al, the film's atom first); contacts within 1.17 times their covalent radii and 0.7 Å of both atoms' shortest: O–Al 3.8 per nm² at 1.86–1.96 Å, Zr–O 1.9 per nm² at 2.20 Å, Zr–C 1.9 per nm² at 2.37 Å", "structure": {"cell_A": [[5.732, 0.0, 0.0], [0.0, 9.073, 0.0], [0.0, 0.0, 56.0]], "symbols": "O C Al Al Al O O Al O O Al O O Al Al Al O C C O Al Al Al O O Al O O Al O O Al Al Al O C C O Al Al Al O O Al O O Al O O Al Al Al O C C O Al Al Al O O Al O O Al O O Al Al Al O C C O Al Al Al O O Al O O Al O O Al Al Al C O O O Zr Si O O O O Zr Si O O O O Zr Si O O O O Zr Si O O O O Zr Si O O O O Zr Si O O O O Zr Si O O O O Zr Si O O O O Zr Si O O O O Zr Si O O O O Zr Si O O O O Zr Si O O O O Zr Si O O O O Zr Si O O O O Zr Si O O O O Zr Si O O", "substrate_atoms": 90, "positions_from_the_learned_potential_A": [[2.86, 0.69, 7.43], [5.73, 2.74, 7.94], [4.2, 1.73, 8.21], [1.53, 1.73, 8.21], [2.86, 8.58, 8.89], [4.37, 0.25, 9.31], [1.36, 0.25, 9.31], [0.0, 4.03, 9.25], [2.86, 2.65, 9.04], [2.86, 7.09, 9.86], [5.73, 9.03, 10.32], [1.37, 4.74, 10.15], [4.36, 4.73, 10.15], [2.86, 3.7, 10.43], [1.55, 6.36, 10.94], [4.18, 6.36, 10.94], [5.73, 1.39, 11.37], [5.73, 7.39, 11.34], [2.86, 2.95, 12.22], [2.86, 5.92, 12.14], [1.32, 1.9, 12.52], [4.41, 1.9, 12.52], [0.0, 8.34, 13.04], [1.46, 0.3, 13.34], [4.27, 0.3, 13.34], [2.87, 4.53, 13.38], [0.0, 2.71, 13.4], [0.0, 7.24, 14.4], [2.87, 9.06, 14.42], [4.27, 4.84, 14.46], [1.46, 4.84, 14.46], [0.0, 3.8, 14.76], [4.42, 6.43, 15.3], [1.31, 6.43, 15.3], [2.87, 1.41, 15.55], [2.87, 7.48, 15.56], [0.0, 2.94, 16.49], [0.0, 5.94, 16.5], [4.18, 1.9, 16.75], [1.55, 1.9, 16.75], [2.87, 8.34, 17.29], [4.33, 0.3, 17.59], [1.4, 0.3, 17.59], [0.0, 4.53, 17.63], [2.87, 2.71, 17.65], [2.87, 7.24, 18.65], [0.0, 9.06, 18.67], [1.4, 4.84, 18.71], [4.33, 4.84, 18.71], [2.87, 3.8, 19.01], [1.55, 6.43, 19.55], [4.18, 6.43, 19.55], [0.0, 1.41, 19.8], [0.0, 7.48, 19.81], [2.87, 2.94, 20.74], [2.87, 5.94, 20.75], [1.31, 1.9, 21.0], [4.42, 1.9, 21.0], [0.0, 8.34, 21.54], [1.46, 0.3, 21.84], [4.27, 0.3, 21.84], [2.87, 4.53, 21.88], [0.0, 2.71, 21.9], [0.0, 7.24, 22.9], [2.87, 9.06, 22.92], [4.27, 4.84, 22.96], [1.46, 4.84, 22.96], [0.0, 3.78, 23.27], [4.4, 6.44, 23.77], [1.31, 6.43, 23.81], [2.91, 1.39, 24.12], [2.86, 7.48, 24.07], [0.03, 2.85, 24.97], [5.68, 5.95, 24.93], [4.22, 1.82, 25.35], [1.59, 1.82, 25.34], [2.98, 8.2, 25.9], [4.45, 0.19, 26.13], [1.48, 0.19, 26.12], [5.72, 4.51, 26.0], [2.9, 2.54, 26.39], [3.13, 7.1, 27.23], [0.11, 8.58, 27.02], [1.5, 4.91, 26.73], [4.42, 4.74, 27.11], [2.86, 4.02, 27.35], [1.7, 6.31, 27.9], [4.37, 6.16, 28.48], [0.22, 7.31, 28.34], [2.7, 5.13, 28.86], [3.2, 2.2, 48.57], [2.85, 5.46, 48.56], [4.46, 6.1, 47.48], [1.59, 6.1, 47.76], [3.51, 0.61, 46.79], [2.53, 7.06, 46.79], [1.18, 0.19, 45.99], [4.86, 7.48, 45.99], [3.02, 8.37, 45.17], [3.02, 3.83, 45.13], [1.19, 7.51, 44.27], [4.85, 0.15, 44.26], [3.43, 6.95, 43.61], [2.62, 0.71, 43.61], [1.59, 6.1, 42.72], [4.45, 6.1, 42.72], [3.42, 5.25, 41.83], [2.62, 2.41, 41.83], [4.05, 0.14, 41.17], [1.99, 7.51, 41.17], [3.02, 3.83, 40.28], [3.02, 8.36, 40.29], [4.05, 7.52, 39.39], [1.99, 0.14, 39.39], [3.42, 2.41, 38.74], [2.62, 5.25, 38.74], [1.59, 1.56, 37.85], [1.59, 6.1, 37.85], [3.42, 0.71, 36.96], [2.62, 6.95, 36.96], [1.19, 0.14, 36.3], [4.86, 7.51, 36.3], [3.02, 8.37, 35.41], [3.02, 3.83, 35.41], [1.18, 7.5, 34.53], [4.86, 0.15, 34.52], [3.41, 6.96, 33.88], [2.63, 0.68, 33.81], [1.57, 6.1, 33.0], [4.45, 6.11, 33.02], [3.42, 5.23, 32.15], [2.65, 2.43, 32.09], [4.06, 0.22, 31.26], [1.95, 7.52, 31.49], [0.12, 8.26, 30.51], [2.92, 8.4, 30.52], [3.91, 7.34, 29.83], [1.81, 0.13, 29.7], [0.33, 6.73, 48.57], [5.72, 0.92, 48.56], [1.59, 1.56, 47.48], [4.46, 1.56, 47.76], [0.65, 5.14, 46.79], [5.4, 2.52, 46.79], [4.05, 4.72, 45.99], [2.0, 2.94, 45.99], [0.16, 3.83, 45.17], [0.16, 8.37, 45.13], [4.06, 2.97, 44.27], [1.99, 4.68, 44.26], [0.56, 2.41, 43.61], [5.48, 5.24, 43.61], [4.46, 1.56, 42.72], [1.59, 1.56, 42.72], [0.56, 0.71, 41.83], [5.49, 6.95, 41.83], [1.19, 4.68, 41.17], [4.86, 2.98, 41.17], [0.16, 8.37, 40.28], [0.16, 3.83, 40.29], [1.19, 2.98, 39.39], [4.86, 4.67, 39.39], [0.56, 6.94, 38.74], [5.48, 0.71, 38.74], [4.46, 6.1, 37.85], [4.45, 1.56, 37.85], [0.56, 5.25, 36.96], [5.49, 2.41, 36.96], [4.05, 4.68, 36.3], [1.99, 2.98, 36.3], [0.16, 3.83, 35.41], [0.16, 8.36, 35.41], [4.05, 2.98, 34.51], [1.99, 4.69, 34.53], [0.56, 2.43, 33.82], [5.48, 5.25, 33.88], [4.48, 1.55, 32.94], [1.59, 1.55, 32.95], [0.54, 0.69, 32.09], [5.46, 6.94, 32.11], [1.19, 4.68, 31.44], [4.9, 2.89, 31.23], [3.07, 3.92, 30.65], [0.27, 3.8, 30.42], [1.44, 3.06, 29.58], [4.92, 4.73, 29.66]], "relaxed_positions_A": [[2.86, 0.69, 7.43], [5.73, 2.74, 7.94], [4.2, 1.73, 8.21], [1.53, 1.73, 8.21], [2.86, 8.58, 8.89], [4.37, 0.25, 9.31], [1.36, 0.25, 9.31], [0.0, 4.03, 9.25], [2.86, 2.65, 9.04], [2.86, 7.09, 9.86], [5.73, 9.03, 10.32], [1.37, 4.74, 10.15], [4.36, 4.73, 10.15], [2.86, 3.7, 10.43], [1.55, 6.36, 10.94], [4.18, 6.36, 10.94], [5.73, 1.39, 11.37], [5.73, 7.39, 11.34], [2.86, 2.95, 12.22], [2.86, 5.92, 12.14], [1.32, 1.9, 12.52], [4.41, 1.9, 12.52], [0.0, 8.34, 13.04], [1.46, 0.3, 13.34], [4.27, 0.3, 13.34], [2.87, 4.53, 13.38], [0.0, 2.71, 13.4], [0.0, 7.24, 14.4], [2.87, 9.06, 14.42], [4.27, 4.84, 14.46], [1.46, 4.84, 14.46], [0.0, 3.8, 14.76], [4.42, 6.43, 15.3], [1.31, 6.43, 15.3], [2.87, 1.41, 15.55], [2.87, 7.48, 15.56], [0.0, 2.94, 16.49], [0.0, 5.94, 16.5], [4.18, 1.9, 16.75], [1.55, 1.9, 16.75], [2.87, 8.34, 17.29], [4.33, 0.3, 17.59], [1.4, 0.3, 17.59], [0.0, 4.53, 17.63], [2.87, 2.71, 17.65], [2.87, 7.24, 18.65], [0.0, 9.06, 18.67], [1.4, 4.84, 18.71], [4.33, 4.84, 18.71], [2.87, 3.8, 19.01], [1.55, 6.43, 19.55], [4.18, 6.43, 19.55], [0.0, 1.41, 19.8], [0.0, 7.48, 19.81], [2.87, 2.94, 20.74], [2.87, 5.94, 20.75], [1.31, 1.9, 21.0], [4.42, 1.9, 21.0], [0.0, 8.34, 21.54], [1.46, 0.3, 21.84], [4.27, 0.3, 21.84], [2.87, 4.53, 21.88], [0.0, 2.71, 21.9], [0.0, 7.24, 22.9], [2.87, 9.06, 22.92], [4.27, 4.84, 22.96], [1.46, 4.84, 22.96], [0.01, 3.78, 23.27], [4.4, 6.44, 23.77], [1.31, 6.43, 23.81], [2.91, 1.39, 24.13], [2.86, 7.48, 24.08], [0.04, 2.86, 24.98], [5.68, 5.96, 24.94], [4.22, 1.82, 25.35], [1.6, 1.82, 25.35], [2.98, 8.2, 25.9], [4.45, 0.2, 26.14], [1.48, 0.19, 26.15], [5.73, 4.51, 26.0], [2.91, 2.55, 26.4], [3.13, 7.11, 27.25], [0.11, 8.58, 27.01], [1.52, 4.93, 26.73], [4.45, 4.75, 27.13], [2.88, 4.05, 27.32], [1.69, 6.31, 27.91], [4.36, 6.17, 28.48], [0.21, 7.32, 28.36], [2.7, 5.13, 28.86], [3.19, 2.21, 48.6], [2.85, 5.47, 48.59], [4.45, 6.11, 47.51], [1.58, 6.11, 47.79], [3.51, 0.61, 46.82], [2.53, 7.07, 46.82], [1.18, 0.2, 46.02], [4.86, 7.49, 46.02], [3.02, 8.38, 45.2], [3.02, 3.84, 45.16], [1.19, 7.52, 44.29], [4.85, 0.16, 44.29], [3.42, 6.96, 43.64], [2.61, 0.71, 43.63], [1.58, 6.11, 42.75], [4.45, 6.11, 42.75], [3.42, 5.26, 41.86], [2.61, 2.42, 41.86], [4.05, 0.15, 41.2], [1.98, 7.52, 41.2], [3.02, 3.84, 40.31], [3.02, 8.37, 40.31], [4.05, 7.53, 39.42], [1.98, 0.15, 39.42], [3.42, 2.41, 38.77], [2.61, 5.26, 38.77], [1.58, 1.57, 37.88], [1.58, 6.11, 37.88], [3.42, 0.72, 36.99], [2.61, 6.96, 36.99], [1.18, 0.15, 36.33], [4.85, 7.52, 36.33], [3.02, 8.38, 35.44], [3.02, 3.84, 35.44], [1.18, 7.51, 34.57], [4.85, 0.16, 34.56], [3.41, 6.97, 33.9], [2.62, 0.69, 33.84], [1.56, 6.11, 33.03], [4.44, 6.12, 33.04], [3.41, 5.24, 32.19], [2.65, 2.44, 32.13], [4.06, 0.23, 31.28], [1.94, 7.53, 31.52], [0.12, 8.26, 30.53], [2.92, 8.4, 30.55], [3.91, 7.34, 29.86], [1.81, 0.14, 29.74], [0.32, 6.74, 48.6], [5.71, 0.93, 48.59], [1.59, 1.57, 47.51], [4.45, 1.57, 47.79], [0.64, 5.15, 46.82], [5.39, 2.53, 46.82], [4.04, 4.73, 46.02], [1.99, 2.95, 46.02], [0.15, 3.84, 45.2], [0.15, 8.38, 45.16], [4.05, 2.98, 44.29], [1.98, 4.69, 44.29], [0.55, 2.42, 43.64], [5.48, 5.25, 43.63], [4.45, 1.57, 42.75], [1.58, 1.57, 42.75], [0.55, 0.72, 41.86], [5.48, 6.96, 41.86], [1.18, 4.69, 41.2], [4.85, 2.99, 41.2], [0.15, 8.38, 40.31], [0.15, 3.84, 40.31], [1.18, 2.99, 39.42], [4.85, 4.68, 39.42], [0.55, 6.95, 38.77], [5.48, 0.72, 38.77], [4.45, 6.11, 37.88], [4.45, 1.57, 37.88], [0.55, 5.26, 36.99], [5.48, 2.42, 36.99], [4.05, 4.69, 36.33], [1.98, 2.99, 36.33], [0.15, 3.84, 35.44], [0.15, 8.37, 35.44], [4.05, 2.98, 34.55], [1.98, 4.7, 34.57], [0.56, 2.45, 33.85], [5.47, 5.26, 33.91], [4.47, 1.56, 32.97], [1.59, 1.56, 32.98], [0.53, 0.71, 32.13], [5.46, 6.95, 32.14], [1.17, 4.69, 31.48], [4.88, 2.9, 31.26], [3.06, 3.93, 30.66], [0.25, 3.81, 30.46], [1.43, 3.06, 29.64], [4.9, 4.74, 29.7]], "largest_force_eV_per_A": 0.043}, "notes_on_the_results": {"warnings": ["In the slab of ZrSiO₄, the elements' potentials have shifted from the bulk's by amounts that differ by 0.28 eV, and their mean places its edges."]}, "run_times": ["structure search with the learned potential PET-MAD and D3 (186 atoms): 485 s on 16 vCPUs (AMD EPYC).", "r²SCAN+rVV10 potentials and edges of a bulk crystal in our DFT code, 2 runs (12 to 18 atoms): 5 to 7 s each on 16 vCPUs (AMD EPYC).", "HSE06 band edges of a bulk crystal in our DFT code, 2 runs (12 to 18 atoms): 9 to 10 s each on 16 vCPUs (AMD EPYC).", "r²SCAN+rVV10 relaxation of a slab in our DFT code, 3 runs (90 to 186 atoms): 47 to 469 s each on 16 vCPUs (AMD EPYC).", "r²SCAN+rVV10 single point of a slab in our DFT code, 3 runs (90 to 186 atoms): 28 to 326 s each on 16 vCPUs (AMD EPYC, Intel Xeon)."]}